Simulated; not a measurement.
{"formula": "YSiO", "space_group": "R-3m", "property": "effective masses", "method": {"name": "r²SCAN without spin–orbit coupling or phonons, as the bare bands' conductivity masses, averaged over each edge's carriers at 300 K", "program": "The DFT code and BoltzTraP2 26.3.1", "known_error": "In our tests against HSE06 with spin–orbit coupling, r²SCAN's mean masses were 8% off for the electrons of 12 semiconductors and 13% off for the holes of nine, which were mostly too light."}, "notes": ["A carrier's mass is the harmonic mean over directions.", "The distance to the next band is the least at one k-point, among the states within 0.1 eV of the edge.", "Coordinates of k are in the reciprocal axes of the conventional cell."], "caution": "Some of these results are doubtful; see the notes after them.", "values": {"electron_mass_mₑ": 0.89, "electron_masses_by_direction_mₑ": {"in the ab plane": 0.72, "along c": 1.7}, "electron_density_of_states_mass_mₑ": 3.2, "effective_density_of_conduction_states_at_300_K_per_cm3": 1.4e+20, "conduction_bottom_at": "near k = (0.3, 0.3, 1.49)", "distance_to_the_next_conduction_band_eV": 0.41, "hole_mass_mₑ": 0.94, "hole_masses_by_direction_mₑ": {"in the ab plane": 3.0, "along c": 0.4}, "hole_density_of_states_mass_mₑ": 1.9, "effective_density_of_valence_states_at_300_K_per_cm3": 6.4e+19, "valence_top_at": "zone-boundary point k = (0, 0, 1.5)", "distance_to_the_next_valence_band_eV": 0.74}, "structure": {"cell": {"a": 3.783, "c": 25.007}, "sites": [["Y", "6c", 0, 0, 0.2239], ["Si", "6c", 0, 0, 0.3528], ["O", "6c", 0, 0, 0.1315]], "relaxed_in": "r²SCAN", "starting_structure": "a guess, made by putting other elements into another crystal's structure, and relaxing or resizing it with learned potentials"}, "ground_state": {"method": "r²SCAN", "program": "dft", "energy_above_hull_meV_per_atom": 0, "magnetic_order": "none"}, "notes_on_the_results": {"notes": ["HSE06 puts the conduction bottom at zone-boundary point k = (0, 0.5, 1), so the electrons' masses may differ from these.", "The remaining notes are on the crystal's structure and ground state.", "At its size, the gap in r²SCAN is typically 20 to 40% too narrow, by our tests, and can be under half the real one."]}, "run_times": {"this_property": ["r²SCAN single point with band energies, 7 runs (6 atoms, 256 k-points): from 6 s (bands at 66 k-points) to 12 s (bands at 320 k-points) on 4 vCPUs (AMD EPYC), summing to 66 s.", "BoltzTraP2, band interpolation and Boltzmann transport (6 atoms, 3 bands, 682 irreducible k-points): 39 s on 4 vCPUs (AMD EPYC).", "Together these used 7.0 vCPU-minutes."]}}